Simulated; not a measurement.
{"title": "Ordered monolayers of R–PO(OH)₂ (R = butyl) on bare Mo(110)", "method": "Plane-wave PAW DFT in VASP 6.6.1, at 0 K with no vibrations. rev-vdW-DF2 relaxed the structures, and r²SCAN+rVV10, optB88-vdW and BEEF-vdW are single points on those. The three vdW-DFs use VASP's recommended PAW datasets at 500 eV, and r²SCAN+rVV10 harder ones at 600 eV. The single points have real-space projectors, a dipole correction and on a metal a finer mesh of k-points than the relaxations. Smearing is Gaussian, of 0.15 eV on a metal and otherwise 0.03, and energies are extrapolated to none. At each density, rigid molecules with extended chains were packed from random starts, the learned potential PET-MAD-S with D3 relaxed and varied the best of those, and DFT relaxed the lowest few. The free molecule is the lowest of up to four conformers, with its chain extended.", "known_errors": "This kind of calculation missed our marks against measured monolayers, each of which was compared at its measured density, or else at the one with the lowest energy per molecule. For 33 layers the change of work function was off by 0.5 to 0.6 eV (69 to 87%, by the functional), mostly too negative, which is about as poor as guessing one value. Only 8 of those were measured from a clean face, and there rev-vdW-DF2 was off by 0.4 eV (56%). The tilts of 22 were off by 23° (109%), mostly too large. The thicknesses of 13 were off by 18%, and the densities of 18 by 19%, both mostly too small. The energies are unchecked. A second, harder search of 55 random layers found a packing over 0.1 eV lower for 3 of them, by up to 0.3 eV (16%). It moved their changes of work function, which depend strongly on the packing, by about 0.14 eV (12%) on average, and by up to 1.6 eV. Finer k-points moved 16 layers' energies by at most 0.02 eV (0.3% on average). The layer is a perfect crystal with at most three molecules in its cell, on a flat face. So small a cell can space the heads unevenly, which overstates a layer's crowding. A real layer has disordered chains, domains and pinholes, and may rebuild the face, as thiolates do on Cu, Ag and Au by binding adatoms. The search started from the stated form of the head, with acidic protons free to move, so another form may be lower. No barrier to forming the layer, or to its falling apart, was calculated. The energies leave out the entropy that a gas loses on binding, and any solvent, so they don't by themselves say which density forms. ", "face": {"name": "bare Mo(110)", "made": "The slab was cut from the bulk crystal, with 4 atomic layers. The lowest 2 are held at the bulk's places. It keeps the lattice constants of r²SCAN+rVV10, and was relaxed again in each layer's own cell."}, "molecule": {"formula": "C₄H₁₁O₃P", "smiles": "OP(=O)(O)CCCC", "R": "butyl"}, "equation": "R–PO(OH)₂ → RPO₃* + H₂", "notation": "* marks what is on the face, and a negative energy is downhill from the clean face and the gas. A tilt is from the face's normal, and the thickness runs from the clean face's highest atom to each molecule's highest, both other than H, and is averaged over the cell's molecules. The change of work function is that of the vacuum level over the face, against that under the slab.", "layers": [{"molecules_per_nm²": 4.77, "area_per_molecule_Å²": 21.0, "molecules_in_the_cell": 1, "k_points": "9×10", "energy_of_the_equation_per_molecule_eV": {"rev-vdW-DF2": -3.43, "r²SCAN+rVV10": -3.61, "optB88-vdW": -3.69, "BEEF-vdW": -2.91}, "energy_per_area_in_rev-vdW-DF2_eV_per_nm²": -16.3, "change_of_work_function_eV": {"rev-vdW-DF2": -1.33, "r²SCAN+rVV10": -1.3, "optB88-vdW": -1.27, "BEEF-vdW": -1.12}, "work_function_of_the_clean_slab_eV": {"rev-vdW-DF2": 4.83, "r²SCAN+rVV10": 4.76, "optB88-vdW": 4.84, "BEEF-vdW": 4.79}, "tilt_of_each_tail_degrees": [40], "thickness_Å": 7.2, "gauche_bonds_within_the_cell's_tails": 0, "each_molecule's_bonds_to_the_face_Å": ["O–Mo 2.04, O–Mo 2.04, O–Mo 2.06"], "packings_relaxed_with_the_potential": 69, "DFT's_other_packings_above_it_eV_per_molecule": [0.31, 0.31]}, {"molecules_per_nm²": 4.09, "area_per_molecule_Å²": 24.5, "molecules_in_the_cell": 2, "k_points": "5×8", "energy_of_the_equation_per_molecule_eV": {"rev-vdW-DF2": -3.51, "r²SCAN+rVV10": -3.7, "optB88-vdW": -3.77, "BEEF-vdW": -3.09}, "energy_per_area_in_rev-vdW-DF2_eV_per_nm²": -14.4, "change_of_work_function_eV": {"rev-vdW-DF2": -1.43, "r²SCAN+rVV10": -1.42, "optB88-vdW": -1.37, "BEEF-vdW": -1.21}, "work_function_of_the_clean_slab_eV": {"rev-vdW-DF2": 4.84, "r²SCAN+rVV10": 4.77, "optB88-vdW": 4.85, "BEEF-vdW": 4.79}, "tilt_of_each_tail_degrees": [41, 46], "thickness_Å": 7.0, "gauche_bonds_within_the_cell's_tails": 0, "each_molecule's_bonds_to_the_face_Å": ["O–Mo 2.05, O–Mo 2.07, O–Mo 2.08", "O–Mo 2.11, O–Mo 2.13, O–Mo 2.19, O–Mo 2.27"], "packings_relaxed_with_the_potential": 78, "DFT's_other_packings_above_it_eV_per_molecule": [0.04, 0.04]}, {"molecules_per_nm²": 3.58, "area_per_molecule_Å²": 28.0, "molecules_in_the_cell": 1, "k_points": "8×8", "energy_of_the_equation_per_molecule_eV": {"rev-vdW-DF2": -3.62, "r²SCAN+rVV10": -3.8, "optB88-vdW": -3.85, "BEEF-vdW": -3.23}, "energy_per_area_in_rev-vdW-DF2_eV_per_nm²": -12.9, "change_of_work_function_eV": {"rev-vdW-DF2": -1.88, "r²SCAN+rVV10": -1.93, "optB88-vdW": -1.83, "BEEF-vdW": -1.67}, "work_function_of_the_clean_slab_eV": {"rev-vdW-DF2": 4.86, "r²SCAN+rVV10": 4.76, "optB88-vdW": 4.85, "BEEF-vdW": 4.79}, "tilt_of_each_tail_degrees": [51], "thickness_Å": 6.4, "gauche_bonds_within_the_cell's_tails": 0, "each_molecule's_bonds_to_the_face_Å": ["O–Mo 2.16, O–Mo 2.24, O–Mo 2.24, O–Mo 2.30, O–Mo 2.30"], "packings_relaxed_with_the_potential": 78, "DFT's_other_packings_above_it_eV_per_molecule": [0.06, 0.08]}], "between_the_densities": {"molecules_per_nm²_with_the_lowest_energy_per_molecule": {"rev-vdW-DF2": 3.58, "r²SCAN+rVV10": 3.58, "optB88-vdW": 3.58, "BEEF-vdW": 3.58}, "one_density_is_within_0.05_eV_of_the_lowest_in_every_method": true, "energy_of_each_added_molecule_eV": {"from 3.58 to 4.09 per nm²": {"rev-vdW-DF2": -2.8, "r²SCAN+rVV10": -3.0, "optB88-vdW": -3.2, "BEEF-vdW": -2.1}, "from 4.09 to 4.77 per nm²": {"rev-vdW-DF2": -2.9, "r²SCAN+rVV10": -3.0, "optB88-vdW": -3.2, "BEEF-vdW": -1.9}}, "note": "An added molecule's energy is a small difference between two layers, which magnifies their errors several times."}, "structure_of_one_layer": {"molecules_per_nm²": 4.77, "cell_Å": [[0.908, 5.134, 0.0], [-3.63, 2.567, 0.0], [0.0, 0.0, 36.0]], "atoms_Å": ["Mo -2.72 3.85 1.00 held", "Mo -1.82 5.13 3.22 held", "Mo -1.81 1.28 5.45", "Mo -0.92 2.57 7.65", "Mo 0.00 3.85 1.00 held", "Mo 0.00 0.00 3.22 held", "Mo -2.72 3.85 5.42", "Mo -1.82 5.15 7.66", "Mo -1.82 1.28 1.00 held", "Mo -0.91 2.57 3.22 held", "Mo -0.00 3.85 5.42", "Mo 0.02 -0.01 7.62", "O -1.04 2.37 9.67", "P -1.26 0.91 10.18", "O -0.06 0.06 9.68", "O -2.56 0.20 9.68", "C -1.31 0.97 11.97", "C -0.15 1.75 12.60", "C -0.32 1.90 14.11", "C 0.80 2.70 14.77", "H -1.36 -0.07 12.34", "H -2.28 1.45 12.22", "H -0.09 2.74 12.12", "H 0.81 1.25 12.36", "H -1.29 2.38 14.32", "H -0.38 0.90 14.58", "H 1.78 2.21 14.62", "H 0.64 2.81 15.85", "H 0.87 3.71 14.33"]}, "run_times": ["rev-vdW-DF2 relaxation of a molecule in VASP, with the learned potential PET-MAD-S choosing the steps, 4 runs (19 atoms): 325 to 1,616 s each on 32 vCPUs (AMD EPYC).", "single points of a molecule in VASP, in rev-vdW-DF2, optB88-vdW, BEEF-vdW (19 atoms): 177 s on 32 vCPUs (Intel Xeon).", "single points of a molecule in VASP, in r²SCAN+rVV10 (19 atoms): 283 s on 32 vCPUs (AMD EPYC).", "rev-vdW-DF2 relaxation of a molecule in VASP, with the learned potential PET-MAD-S choosing the steps (2 atoms): 160 s on 8 vCPUs (AMD EPYC).", "single points of a molecule in VASP, in rev-vdW-DF2, optB88-vdW, BEEF-vdW (2 atoms): 206 s on 8 vCPUs (AMD EPYC).", "single points of a molecule in VASP, in r²SCAN+rVV10 (2 atoms): 183 s on 8 vCPUs (AMD EPYC).", "search over packings with the learned potential PET-MAD-S and D3, 2 runs (29 to 33 atoms): 143 to 265 s each on 16 vCPUs (AMD EPYC, Intel Xeon).", "rev-vdW-DF2 relaxation in VASP, with the learned potential PET-MAD-S choosing the steps, 13 runs (12 to 33 atoms): 670 to 3,014 s each on 16 vCPUs (AMD EPYC, Intel Xeon).", "single points in VASP, in rev-vdW-DF2, optB88-vdW, BEEF-vdW, 7 runs (12 to 33 atoms): 1,573 to 3,594 s each on 16 vCPUs (AMD EPYC).", "single points in VASP, in r²SCAN+rVV10, 6 runs (12 to 62 atoms): 1,664 to 7,915 s each on 32 vCPUs (AMD EPYC).", "single points in VASP, in rev-vdW-DF2, with spin, 2 runs (29 to 33 atoms): 587 to 2,374 s each on 16 vCPUs (AMD EPYC).", "search over packings with the learned potential PET-MAD-S and D3 (62 atoms): 798 s on 32 vCPUs (AMD EPYC).", "rev-vdW-DF2 relaxation in VASP, with the learned potential PET-MAD-S choosing the steps, 3 runs (62 atoms): 2,091 to 7,260 s each on 32 vCPUs (AMD EPYC, Intel Xeon).", "single points in VASP, in rev-vdW-DF2, optB88-vdW, BEEF-vdW (62 atoms): 2,884 s on 32 vCPUs (Intel Xeon).", "single points in VASP, in rev-vdW-DF2, with spin (62 atoms): 1,460 s on 32 vCPUs (Intel Xeon)."]}